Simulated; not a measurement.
{"property": "local vibrational modes of a defect", "host": "rhombohedral LaAlO₃", "formula": "LaAlO3", "defect": "Ca on a site of La paired with Si on a site of Al", "symbol": "Ca_La–Si_Al", "charge": "0", "space_group_of_the_host": "R-3c", "series": ["Local modes of Si on a site of Al paired with another defect, in rhombohedral LaAlO₃", "Local modes of Ca_La–Si_Al in rhombohedral LaAlO₃, by charge", "Local modes of Ca_La–Si_Al(0) across hosts"], "method": "Every value is calculated by DFT, and not measured, in the plane-wave PAW program VASP 6.6.1, and is in the meta-GGA r²SCAN unless it's under another method's name. The cell has 80 sites, on the lattice of r²SCAN in our DFT code, with one mean-value k-point, a cutoff of 500 eV and the PAW files Al, Ca_sv_GW, La_GW, O_GW_new and Si. Each run began with a rough one in PBEsol. The form and spin that it starts from were the lowest at this charge in HSE06, in a search of many sites, shapes and spins in our DFT code, on an earlier build, in which this charge is stable for some Fermi levels. That leaves out states whose carrier spreads into the host's bands. Such a search misses a lower form in about 4% of cases. r²SCAN relaxed that start, and moved the light atom (Si#1) by ±0.02 Å along three axes. The other force constants began as the perfect supercell's in r²SCAN, with guessed springs for new bonds. Those that a local mode needs were then calculated, by further moves along it, until at least 95% of it lay along calculated moves. That analysis is by our own code. To compare methods, the screened hybrid HSE06 and the GGAs PBEsol and RPBE were each set to relax the defect in that cell, and to move one light atom there along its stiffest axis. All keep that one lattice. Each method's own would change its values. There is no dispersion term, spin–orbit coupling, temperature or zero-point expansion of the lattice.", "lab_check": "For modes of heavier atoms, r²SCAN passed a check against 45 measured lines in semiconductors, with none in an oxide. It found no mode for one. Its harmonic values of the rest were 2.0% off on average and 9% at worst, and its changes between defects in one host were 8% off, with the right sign in 269 of the 270 that were over 3%. HSE06 was about 2% off, and PBEsol and RPBE 3 to 4% too low. Over both H and heavier atoms, 45 isotope shifts were 4.6% off. Most of the measured lines were read in abstracts, reviews and tables, and no mode in a gap of the host's bands was among them.", "known_error": "In 95 defects in oxides, nitrides and other crystals with wide gaps, a cell of about twice this size changed local modes by 0.5% on average and 2.6% at most, but for one that relaxed otherwise. A 2×2×2 k-mesh changed those of about 120 defects by 0.2% on average and 3% at most. Harder PAW files at 950 eV changed 115 defects' modes by 0.5% on average and 7% at most. Moving every atom changed three defects' by at most 0.2%. A mode near a band's edge can count as local in one cell and not in another, and one can be missed if it's weakly localised, above all in a gap, or if it lies mostly on a displaced neighbour. Under 1,000 cm⁻¹ HSE06's values, which come from its forces, are now and then rough. ", "definitions": "A local mode here lies outside the perfect crystal's phonon bands (over 1% above their top, or in a gap and 2.5% clear of them), and has at least 30% of its kinetic energy on the light atoms and their neighbours. The defect's other atoms may have modes of their own, which are given apart, and only where they were calculated and lie over 2% above the bands. The point group is that of the atoms within about 3 Å of the defect, to 0.05 Å. Modes that it makes degenerate are given as one, at their mean, since the cell's shape and its k-points can split them, and can lower the point group too. Wavenumbers are harmonic unless they're called anharmonic, and are for each element's commonest isotope. Whether a mode shows in infrared absorption or Raman scattering isn't calculated. A light atom's force constants and own wavenumbers are with every other atom held, along its three principal axes, and aren't lines of a spectrum. Its quartiles are those of the wavenumbers among which its kinetic energy along that axis is shared once all atoms move. Inside the host's bands these are rough, since they rest mostly on the perfect crystal's force constants, and are no sharp lines. A small v is a vacancy.", "notes": ["In its shape's description a list of an atom's neighbours stops at twelve, so more can lie within its range of lengths."], "structure_in_r²SCAN": {"shape": "One Si lies on a 6-fold site of Al, with 6 O at 1.80 to 1.83 Å. One Ca lies on a 12-fold site of La, with 12 O at 2.49 to 2.86 Å. Those two atoms are 3.30 Å apart.", "point_group": "C1", "atoms_Å": {"Si#1": "0.000 0.000 0.000", "O#2": "1.209 0.855 -1.021", "O#3": "-0.035 1.367 1.172", "O#4": "1.303 -0.833 0.927", "O#5": "-1.249 -0.881 1.000", "O#6": "-0.016 -1.389 -1.190", "O#7": "-1.349 0.798 -0.943", "Ca#8": "2.694 1.564 1.092"}, "largest_force_left_eV/Å": 0.008}, "electrons_in_r²SCAN": {"net_spin_μB": 0, "least_gap_within_one_spin_at_the_k_point_eV": 4.88, "energies_of_other_net_spins_above_it_unrelaxed_eV": {"2 μB": 4.89}}, "top_of_the_host's_phonon_bands_in_r²SCAN": "767 cm⁻¹, from the force constants of a perfect cell of 160 sites. Those lack the long-range field of the longest longitudinal optical waves, which may lie higher, or in a gap. Without that field a gap among the optical bands can also close, and a mode in it then isn't listed.", "local_modes": "In r²SCAN none was found about Si#1, whose motion is shared among the host's own modes, or only weakly localised.", "light_atoms_in_r²SCAN": [{"atom": "Si#1", "neighbours_Å": {"O#2": 1.798, "O#3": 1.801, "O#4": 1.803, "O#5": 1.827, "O#6": 1.829, "O#7": 1.829}, "principal_axes": [{"axis": "-0.34 -0.24 0.91", "force_constant_eV/Å²": 24.7, "own_wavenumber_cm⁻¹": 490, "quartiles_cm⁻¹": [360, 480, 550]}, {"axis": "-0.45 0.89 0.07", "force_constant_eV/Å²": 24.4, "own_wavenumber_cm⁻¹": 487, "quartiles_cm⁻¹": [360, 480, 550]}, {"axis": "0.82 0.39 0.41", "force_constant_eV/Å²": 23.2, "own_wavenumber_cm⁻¹": 475, "quartiles_cm⁻¹": [360, 480, 550]}]}], "own_wavenumber_of_Si#1_along_its_stiffest_axis": {"by_method_cm⁻¹": {"r²SCAN": 490, "HSE06": 495, "PBEsol": 481, "RPBE": 482}, "methods'_range_as_%_of_their_mean": 2.7}, "bonds_by_method_Å": {"mean from Si#1 to O#2, O#3, O#4, O#5, O#6 and O#7": {"r²SCAN": 1.814, "HSE06": 1.813, "PBEsol": 1.82, "RPBE": 1.82}}, "host_crystal": {"primitive_cell_Å": ["-2.6844 1.5498 4.3704", "-2.6844 -1.5498 -4.3704", "0.0000 -3.0997 4.3704"], "supercell_matrices": {"80 sites": [[0, 0, 2], [2, 0, 0], [0, 2, 0]]}}, "run_times": ["r²SCAN relaxation, force constants and local modes, in VASP, in the small cell (80 atoms): 4,453 s on 16 vCPUs (AMD EPYC).", "HSE06 relaxation and displacements, in VASP, in the small cell (80 atoms): 3,964 s on 32 vCPUs (AMD EPYC).", "PBEsol relaxation and displacements, in VASP, in the small cell (80 atoms): 1,814 s on 16 vCPUs (AMD EPYC).", "RPBE relaxation and displacements, in VASP, in the small cell (80 atoms): 1,296 s on 16 vCPUs (Intel Xeon).", "r²SCAN single point at another spin, in VASP, in the small cell (80 atoms): 418 s on 16 vCPUs (Intel Xeon)."]}